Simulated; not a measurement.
{"material": "amorphous Si₄₁Sc₂₂Ta₂₁La₁₆ oxynitride with 9% N", "family": "silicate, aluminate and oxynitride glasses", "design": {"Al": 0, "Mg": 0, "Sr": 0, "La": 16, "Y": 0, "Sc": 22, "Ta": 21, "Ti": 0, "nitrogen": 9}, "nominal_atomic_percent": {"Si": 14.47, "Sc": 7.77, "Ta": 7.41, "La": 5.65, "O": 58.87, "N": 5.82}, "method": "One small cell of this glass, which a learned potential quenched from the melt. r²SCAN in the DFT code relaxed the atoms without spin, in a cell whose volume the potential had set, and HSE06 was run on the result. A gap lies between a cell's highest filled and lowest empty levels at Γ, so tail and defect states count. The formation energy is from the elements' crystals and O₂ and N₂ molecules, with no correction. The quench is many orders of magnitude faster than any real melt's, and the glass has no hydrogen or pores, so a deposited film may be denser or lighter. This composition may crystallise, unmix or lose nitrogen when it is really melted.", "check_against_measurements": "None of these values has been checked against measurements.", "atoms_in_the_cell": {"La": 4, "N": 4, "O": 46, "Sc": 6, "Si": 11, "Ta": 6}, "shows_crystalline_order": false, "formation_energy_ev_per_atom": -3.048, "r2scan_gap_ev": 3.275, "hse06_gap_ev": 4.213, "relaxation": {"converged": true, "steps": 10, "energy_change_ev": -0.233, "largest_force_left_ev_per_angstrom": 0.032}, "structure_from_the_learned_potential": {"cubic_cell_side_angstrom": 10.213, "positions_angstrom": {"La": [[4.244, 9.487, 1.093], [9.982, 2.369, 5.303], [0.46, 4.573, 1.841], [5.304, 7.037, 7.63]], "N": [[7.873, 6.938, 8.952], [3.416, 5.195, 8.149], [5.819, 1.185, 10.005], [8.814, 8.783, 6.782]], "O": [[5.539, 7.618, 1.577], [3.379, 0.789, 2.472], [3.043, 7.338, 9.693], [2.514, 5.743, 5.028], [0.717, 7.142, 7.198], [7.204, 5.202, 0.802], [2.088, 10.01, 10.083], [8.485, 0.163, 10.148], [9.39, 3.548, 3.445], [8.401, 8.816, 3.575], [3.194, 7.984, 6.961], [4.187, 0.418, 6.125], [9.349, 6.562, 2.047], [7.761, 4.196, 5.378], [5.598, 3.815, 2.268], [6.438, 1.31, 6.642], [3.342, 8.257, 4.022], [6.823, 0.042, 2.008], [6.112, 9.932, 4.47], [9.167, 6.486, 5.171], [2.829, 3.427, 6.19], [8.118, 1.301, 4.002], [1.588, 10.026, 7.136], [4.118, 5.789, 3.205], [7.054, 5.729, 3.493], [6.739, 4.427, 8.697], [7.621, 2.456, 1.205], [0.201, 2.054, 9.411], [0.467, 3.913, 7.329], [4.615, 5.264, 0.328], [4.669, 2.649, 8.166], [6.508, 9.326, 8.322], [1.481, 0.929, 4.319], [0.601, 8.373, 4.843], [9.227, 4.446, 9.526], [3.957, 9.648, 8.718], [1.937, 4.946, 0.22], [5.118, 4.413, 6.264], [5.391, 2.355, 4.485], [0.945, 1.639, 1.716], [2.351, 3.195, 3.272], [6.649, 6.63, 5.975], [1.56, 6.749, 2.813], [0.197, 9.32, 1.78], [8.591, 2.58, 7.559], [0.114, 8.969, 9.204]], "Sc": [[1.746, 5.395, 6.834], [3.896, 3.914, 4.4], [6.794, 3.349, 6.937], [2.504, 9.56, 5.368], [5.875, 3.432, 0.255], [7.381, 3.168, 3.269]], "Si": [[7.443, 10.103, 3.54], [7.838, 5.374, 9.511], [9.752, 3.239, 8.488], [7.246, 0.953, 0.703], [7.648, 5.82, 5.031], [9.869, 7.741, 6.063], [2.082, 1.602, 2.934], [2.877, 6.745, 3.791], [3.192, 5.673, 9.782], [3.955, 3.842, 7.286], [5.484, 0.964, 5.308]], "Ta": [[8.394, 8.712, 8.569], [5.76, 5.857, 2.034], [5.275, 0.633, 8.209], [2.062, 8.732, 8.367], [0.377, 0.408, 0.278], [10.048, 7.952, 2.977]]}}, "structure_relaxed_by_dft": {"cubic_cell_side_angstrom": 10.213, "positions_angstrom": {"La": [[4.199, 9.472, 1.121], [9.995, 2.37, 5.27], [0.406, 4.585, 1.794], [5.269, 6.962, 7.511]], "N": [[7.906, 6.924, 8.894], [3.377, 5.181, 8.158], [5.839, 1.167, 10.027], [8.846, 8.802, 6.78]], "O": [[5.538, 7.604, 1.618], [3.362, 0.803, 2.459], [3.018, 7.342, 9.68], [2.6, 5.738, 5.058], [0.713, 7.129, 7.208], [7.226, 5.219, 0.79], [2.066, 10.051, 10.07], [8.485, 0.16, 10.177], [9.355, 3.563, 3.466], [8.435, 8.854, 3.589], [3.16, 8.013, 6.935], [4.169, 0.434, 6.098], [9.33, 6.59, 2.035], [7.794, 4.232, 5.451], [5.591, 3.775, 2.194], [6.38, 1.357, 6.648], [3.336, 8.246, 3.975], [6.821, 0.047, 2.038], [6.109, 9.955, 4.493], [9.179, 6.508, 5.124], [2.871, 3.397, 6.201], [8.092, 1.327, 4.006], [1.545, 10.029, 7.123], [4.107, 5.767, 3.156], [7.056, 5.626, 3.482], [6.758, 4.419, 8.711], [7.628, 2.445, 1.212], [0.216, 2.046, 9.409], [0.494, 3.9, 7.335], [4.646, 5.312, 0.311], [4.651, 2.65, 8.254], [6.511, 9.37, 8.269], [1.479, 0.897, 4.331], [0.644, 8.357, 4.861], [9.255, 4.448, 9.514], [3.916, 9.703, 8.707], [1.999, 4.947, 0.297], [5.145, 4.429, 6.352], [5.375, 2.384, 4.466], [0.906, 1.609, 1.756], [2.302, 3.179, 3.324], [6.644, 6.692, 5.858], [1.526, 6.703, 2.861], [0.263, 9.263, 1.759], [8.611, 2.56, 7.583], [0.097, 8.998, 9.186]], "Sc": [[1.748, 5.405, 6.853], [3.85, 3.923, 4.431], [6.842, 3.358, 6.962], [2.536, 9.506, 5.382], [5.853, 3.405, 0.231], [7.356, 3.163, 3.238]], "Si": [[7.44, 10.109, 3.571], [7.864, 5.376, 9.497], [9.775, 3.231, 8.486], [7.254, 0.938, 0.731], [7.664, 5.817, 5.007], [9.894, 7.739, 6.055], [2.06, 1.591, 2.959], [2.881, 6.723, 3.782], [3.197, 5.699, 9.792], [3.965, 3.819, 7.329], [5.463, 0.998, 5.301]], "Ta": [[8.4, 8.712, 8.55], [5.758, 5.843, 2.007], [5.287, 0.626, 8.224], [2.046, 8.78, 8.346], [0.359, 0.419, 0.293], [10.06, 7.941, 2.975]]}}, "run_times": ["a learned potential's quench at 7 K/ps in LAMMPS, 4 melts to a run, 4 runs (399 to 402 atoms): 2,473 to 3,801 s each on 4 vCPUs (AMD EPYC, Intel Xeon).", "a learned potential's quench of 6 small cells in LAMMPS (82 atoms): 240 s on 4 vCPUs (AMD EPYC).", "r²SCAN relaxation, 6 runs (77 to 82 atoms): 58 to 120 s each on 16 vCPUs (Intel Xeon).", "r²SCAN single point, 6 runs (77 to 82 atoms): 11 to 29 s each on 16 vCPUs (AMD EPYC, Intel Xeon).", "HSE06 single point, 6 runs (77 to 82 atoms): 24 to 35 s each on 16 vCPUs (Intel Xeon)."]}